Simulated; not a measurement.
{"material": "Fm-3m ZrO₂(110) on Ia-3 In₂O₃(110)", "family": "junctions of semiconductors and insulators", "design": {"substrate": "In2O3", "film": "ZrO2 Fm-3m", "fit": 1}, "method": "One abrupt interface between two stoichiometric slabs in vacuum, at 0 K, with the film strained to the substrate. Indices are on the axes of each space group's standard setting. Each crystal was relaxed beforehand in r²SCAN+rVV10 in VASP. The learned potential PET-MAD ranked its faces and endings, and with D3 chose the arrangement, and but for magnetic metals and some other magnets set the film's thinning and inner displacements and each slab's far face, which DFT holds as they are. r²SCAN+rVV10 in our DFT code (PAW, 480 eV, dipole correction) relaxed up to 6 Å on each side of the interface, and the same atoms of each slab alone, for up to three pairs of endings. The values are those of the pair with the highest work of separation less the cost of its two cuts, which is the potential's less what the bare slabs gain in DFT. Band edges are those of the unstrained bulk crystals in HSE06, plus any spin–orbit shift from r²SCAN in VASP, lined up by the atoms' potentials in each slab's middle, and followed to the interface along any field there.", "check_against_measurements": {"summary": "The valence offsets were compared with published measurements on 103 pairs, whatever face was measured, and the conduction offsets on 40, many of them derived from measured gaps. They were 0.91 and 0.93 eV off (root mean square). Half of the valence offsets were within 0.38 eV, but 19 missed by over 1 eV, and the worst by 3.9 eV. Sorted afterwards, those with a face that is said to be made neutral by a partly filled plane, or with a warning of a field, did no better than predicting no change, and those with a gap of over 6 eV were about 1.2 eV off. The work and the dipole are unchecked. About a fifth of the library was added after this comparison: most of its magnets, ordered alloys and semimetals, every crystal of over 24 atoms, and those with Pr, Nd or a noble gas.", "properties": {"valence offset": {"bar": "missed, with a mean error in a change of 0.92 eV, against a bar of 0.35 and 1.76 for predicting no change", "least_change_taken_as_resolved": "0.95 eV"}, "conduction offset": {"bar": "missed, with a mean error in a change of 0.70 eV, against a bar of 0.35 and 1.42 for predicting no change", "least_change_taken_as_resolved": "0.95 eV"}}}, "known_limit": "Our DFT code often warns that a k-mesh, which is shifted off Γ, lacks the crystal's symmetry. For 107 bulk crystals with that warning, the HSE06 gaps were within 0.1 eV of VASP's. Its effect on the slabs is untested.", "warnings": ["Only those faces of In₂O₃ that have small cells were tried, so it may have one of lower energy.", "Nothing tests how far the two crystals would react in time, or whether this interface could be grown. Other faces, endings or oxygen contents can give very different values."], "substrate": {"formula": "In2O3", "space_group": "Ia-3", "lattice_lengths_A": [10.15, 10.15, 10.15], "face": "(110)", "cells_in_the_ending": 1, "outer_planes_before_relaxing": "InO₃, In₃O₂ at 0.4 Å, O at 0.6 Å, In₃O₃ at 2.0 Å", "on_the_relaxed_bare_face": "each element's outermost atom lies at a depth of 0.0 Å for O and 0.3 Å for In", "hse06_gap_eV": 2.6, "r2scan_rvv10_gap_without_spin_orbit_coupling_eV": 1.61, "spin_orbit_coupling_included": true, "bare_ionisation_energy_eV": 7.15, "bare_electron_affinity_eV": 4.54}, "film": {"formula": "ZrO2", "space_group": "Fm-3m", "lattice_lengths_A": [5.081, 5.081, 5.081], "face": "(110)", "cells_in_the_ending": 1, "outer_planes_before_relaxing": "ZrO₂, ZrO₂ at 1.8 Å", "on_the_relaxed_bare_face": "each element's outermost atom lies at a depth of 0.0 Å for O and 0.3 Å for Zr", "note": "The lattice lengths are the unstrained crystal's, and the bare levels the strained film's.", "hse06_gap_eV": 5.0, "r2scan_rvv10_gap_without_spin_orbit_coupling_eV": 3.89, "spin_orbit_coupling_included": true, "bare_ionisation_energy_eV": 6.52, "bare_electron_affinity_eV": 1.53}, "fit": "4 cells of ZrO₂(110) on 1 of In₂O₃(110), with [1-11] along [1-1-1], in 72.9 Å² and 252 atoms; the film is strained by −0.1% and −0.1% in the plane and +0.2% along its normal", "values": {"valence_offset_eV": 0.34, "conduction_offset_eV": 2.73, "work_of_separation_J_per_m2": 2.92, "shortest_distance_across_A": 2.09, "interface_dipole_eV": -0.29, "alignment": "staggered (type II), with the lower conduction edge in In₂O₃ and the higher valence edge in ZrO₂"}, "standard_errors": {"work_of_separation_J_per_m2": 0.01, "valence_offset_eV": 0.02, "conduction_offset_eV": 0.02, "shortest_distance_across_A": 0.01}, "definitions": {"valence_offset_eV": "The film's valence edge less the substrate's.", "conduction_offset_eV": "The film's conduction edge less the substrate's.", "work_of_separation_J_per_m2": "The energy to part the interface into two relaxed slabs, with the film still strained.", "shortest_distance_across_A": "The shortest distance between an atom of the substrate and one of the film.", "interface_dipole_eV": "How far joining raises the film's levels against the substrate's, from where a common vacuum level puts them.", "standard_errors": "Rough allowances for tied endings, a field in a slab, charge in r²SCAN's bands or a semimetal's gap on the k-mesh. They aren't statistical, and leave out the method's own error."}, "search": ["the learned potential PET-MAD, with D3's dispersion, relaxed 32 placings of 2 pairs of endings, and has a work of separation of 2.92 J/m² for this one", "In₂O₃ ends, before relaxing and in one cell of its face, in InO₃, In₃O₂ at 0.4 Å, O at 0.6 Å, In₃O₃ at 2.0 Å", "ZrO₂ ends, before relaxing and in one cell of its face, in ZrO₂, ZrO₂ at 1.8 Å"], "other_endings": ["in the same DFT with In₂O₃ ending in In₃O₃, InO₃ at 0.4 Å, InO₃ at 1.8 Å, In₃O₂ at 2.1 Å, which ranks 0.02 J/m² behind: valence offset +0.30 eV, conduction offset +2.69 eV, dipole −0.29 eV and work of separation 2.91 J/m², with a bare ionisation energy of 7.11 eV for In₂O₃ and O–In nearest across (its joined cell's furthest atom, of O, moved 0.38 Å)", "another pair of endings ties with the first, in this ranking or in the potential's alone, so its values could have come first"], "bonding": "shortest distance across 2.09 Å (Zr–O, the film's atom first); contacts within 1.17 times their covalent radii and 0.7 Å of both atoms' shortest: Zr–O 8.2 per nm² at 2.09–2.33 Å, O–In 9.6 per nm² at 2.11–2.35 Å", "structure": {"cell_A": [[8.79, 0.0, 0.0], [-2.93, 8.288, 0.0], [0.0, 0.0, 53.76]], "symbols": "In O O O In In O O O In O O In O In In O In O O In O O O In In O O O In O O In O In In O In O O In O O O In In O O O In O O In O In In O In O O In O O O In In O O O In O O In O In In O In O O In O O O In In O O O In O O In O In In O In O O In O O O In In O O O In O O In O In In O In O O Zr O O Zr O O Zr O O Zr O O Zr O O Zr O O Zr O O Zr O O Zr O O Zr O O Zr O O Zr O O Zr O O Zr O O Zr O O Zr O O Zr O O Zr O O Zr O O Zr O O Zr O O Zr O O Zr O O Zr O O Zr O O Zr O O Zr O O Zr O O Zr O O Zr O O Zr O O Zr O O Zr O O Zr O O Zr O O Zr O O Zr O O Zr O O Zr O O Zr O O Zr O O Zr O O Zr O O Zr O O", "substrate_atoms": 120, "positions_from_the_learned_potential_A": [[4.8, 3.09, 7.22], [0.32, 7.02, 7.0], [0.9, 1.31, 7.0], [5.42, 1.06, 7.1], [7.55, 1.3, 7.3], [1.69, 5.52, 7.27], [5.0, 7.52, 7.29], [6.85, 3.38, 7.25], [3.66, 4.84, 7.17], [-1.68, 7.5, 7.44], [0.86, 4.15, 8.58], [3.6, 2.32, 8.74], [4.21, 0.16, 8.62], [6.55, 5.87, 8.87], [1.47, 2.08, 8.92], [4.42, 6.23, 8.86], [2.29, 6.6, 9.02], [-1.25, 4.02, 9.17], [-0.66, 1.9, 9.3], [2.13, 0.01, 9.27], [1.68, 5.04, 10.51], [5.02, 7.53, 10.56], [5.0, 0.76, 10.56], [3.89, 4.95, 10.58], [4.2, 2.84, 10.77], [-1.66, 6.98, 10.73], [6.28, 3.26, 10.83], [1.97, 2.92, 10.9], [-0.42, 5.16, 10.88], [7.11, 1.17, 10.99], [-0.69, 8.17, 12.19], [1.97, 6.18, 12.26], [4.2, 6.35, 12.28], [-0.43, 2.22, 12.45], [-1.47, 4.14, 12.52], [4.4, 0.0, 12.52], [6.29, 6.06, 12.58], [1.66, 1.93, 12.76], [3.89, 2.11, 12.78], [6.55, 0.11, 12.84], [-1.27, 7.11, 14.07], [6.29, 3.13, 14.15], [3.89, 5.39, 14.15], [-0.43, 5.05, 14.21], [1.66, 5.46, 14.31], [7.52, 1.31, 14.31], [1.97, 3.35, 14.41], [0.85, 7.53, 14.47], [0.85, 0.76, 14.48], [4.2, 3.25, 14.55], [3.78, 8.29, 15.78], [-2.24, 6.44, 15.85], [7.13, 4.28, 15.87], [3.62, 1.74, 16.04], [4.4, 6.22, 16.11], [1.47, 2.07, 16.11], [-0.69, 2.41, 16.17], [1.66, 8.15, 16.35], [2.24, 5.99, 16.37], [5.01, 4.15, 16.43], [7.52, 0.9, 17.66], [2.08, 3.39, 17.74], [-0.85, 4.9, 17.74], [0.96, 0.79, 17.8], [-1.66, 6.97, 17.9], [4.2, 2.83, 17.9], [0.43, 7.38, 18.0], [4.9, 7.04, 18.06], [5.43, 1.02, 18.06], [1.27, 5.32, 18.14], [5.17, 4.03, 19.37], [7.83, 2.04, 19.44], [1.27, 2.21, 19.45], [2.5, 6.37, 19.63], [4.4, 0.0, 19.7], [-1.47, 4.14, 19.7], [3.36, 1.92, 19.76], [4.59, 6.08, 19.94], [-1.97, 6.25, 19.95], [0.69, 4.26, 20.02], [4.59, 2.97, 21.25], [0.43, 7.27, 21.33], [0.96, 1.24, 21.33], [5.43, 0.9, 21.39], [7.52, 1.31, 21.49], [1.66, 5.46, 21.49], [4.9, 7.49, 21.59], [6.71, 3.39, 21.65], [3.78, 4.9, 21.65], [-1.66, 7.39, 21.73], [0.86, 4.16, 22.96], [3.6, 2.3, 23.01], [4.19, 0.14, 23.03], [6.56, 5.87, 23.22], [1.46, 2.08, 23.25], [4.4, 6.21, 23.29], [2.25, 6.55, 23.37], [-1.25, 4.01, 23.5], [8.1, 1.84, 23.53], [2.07, 0.01, 23.61], [1.69, 5.07, 24.87], [5.03, 7.51, 24.93], [4.93, 0.76, 24.91], [3.88, 4.96, 25.03], [4.19, 2.85, 25.01], [-1.66, 6.96, 25.04], [6.3, 3.23, 25.14], [1.93, 2.91, 25.2], [-0.4, 5.15, 25.23], [7.08, 1.14, 25.24], [-0.74, 8.16, 26.59], [1.94, 6.13, 26.77], [4.23, 6.37, 26.73], [-0.51, 2.09, 26.88], [-1.39, 4.09, 26.81], [4.36, 0.03, 26.95], [6.35, 6.0, 26.88], [1.61, 1.93, 27.03], [3.86, 2.2, 27.04], [6.48, 0.12, 27.02], [4.47, 3.21, 46.5], [3.72, 5.26, 46.76], [5.24, 7.4, 46.76], [4.47, 6.32, 45.11], [-2.13, 6.31, 44.93], [5.2, 4.25, 44.92], [4.47, 3.22, 43.05], [3.75, 5.3, 43.13], [5.22, 7.38, 43.13], [4.47, 6.33, 41.34], [-2.12, 6.33, 41.34], [5.21, 4.25, 41.34], [4.47, 3.22, 39.54], [3.74, 5.29, 39.54], [5.21, 7.36, 39.54], [4.47, 6.33, 37.74], [-2.12, 6.33, 37.73], [5.21, 4.25, 37.73], [4.47, 3.22, 35.93], [3.74, 5.29, 35.93], [5.21, 7.36, 35.93], [4.47, 6.33, 34.13], [-2.12, 6.33, 34.13], [5.21, 4.25, 34.13], [4.45, 3.23, 32.33], [3.63, 5.19, 32.33], [5.23, 7.14, 32.3], [4.56, 6.36, 30.47], [-1.91, 6.43, 30.37], [5.32, 4.39, 30.59], [4.41, 3.18, 28.79], [3.8, 5.14, 28.51], [5.11, 7.36, 28.72], [7.4, 1.14, 46.5], [6.65, 3.18, 46.76], [-0.62, 5.33, 46.76], [-1.39, 4.25, 45.11], [0.8, 4.23, 44.93], [-0.66, 2.18, 44.92], [7.4, 1.15, 43.05], [6.68, 3.23, 43.13], [-0.64, 5.31, 43.13], [-1.39, 4.26, 41.34], [0.81, 4.26, 41.34], [-0.65, 2.18, 41.34], [7.4, 1.15, 39.54], [6.67, 3.22, 39.54], [-0.65, 5.29, 39.54], [-1.39, 4.26, 37.74], [0.81, 4.26, 37.73], [-0.65, 2.18, 37.73], [7.4, 1.15, 35.93], [6.67, 3.22, 35.93], [-0.65, 5.29, 35.93], [-1.39, 4.26, 34.13], [0.81, 4.26, 34.13], [-0.65, 2.18, 34.13], [7.36, 1.15, 32.36], [6.63, 3.08, 32.31], [-0.82, 5.2, 32.31], [-1.35, 4.28, 30.45], [0.86, 4.4, 30.61], [-0.64, 2.34, 30.31], [7.33, 1.08, 28.74], [6.43, 3.26, 28.51], [-0.5, 5.08, 28.53], [1.54, 5.29, 46.5], [0.79, 7.33, 46.76], [5.24, 1.19, 46.76], [4.47, 0.11, 45.11], [6.66, 0.09, 44.93], [2.27, 6.32, 44.92], [1.54, 5.29, 43.05], [0.82, 7.37, 43.13], [5.22, 1.16, 43.13], [4.47, 0.11, 41.34], [6.67, 0.11, 41.34], [2.28, 6.33, 41.34], [1.54, 5.29, 39.54], [0.81, 7.36, 39.54], [5.21, 1.15, 39.54], [4.47, 0.11, 37.74], [6.67, 0.11, 37.73], [2.28, 6.33, 37.73], [1.54, 5.29, 35.93], [0.81, 7.36, 35.93], [5.21, 1.15, 35.93], [4.47, 0.11, 34.13], [6.67, 0.11, 34.13], [2.28, 6.33, 34.13], [1.54, 5.22, 32.38], [0.81, 7.16, 32.36], [5.07, 1.08, 32.32], [4.45, 0.07, 30.55], [6.83, 0.16, 30.64], [2.42, 6.42, 30.37], [1.59, 5.36, 28.79], [0.6, 7.38, 28.81], [5.24, 1.1, 28.99], [-1.39, 7.36, 46.5], [0.79, 1.11, 46.76], [2.31, 3.26, 46.76], [1.54, 2.18, 45.11], [3.73, 2.16, 44.93], [2.27, 0.1, 44.92], [-1.39, 7.37, 43.05], [0.82, 1.16, 43.13], [2.29, 3.24, 43.13], [1.54, 2.18, 41.34], [3.74, 2.18, 41.34], [2.28, 0.11, 41.34], [-1.39, 7.36, 39.54], [0.81, 1.15, 39.54], [2.28, 3.22, 39.54], [1.54, 2.18, 37.74], [3.74, 2.18, 37.73], [2.28, 0.11, 37.73], [-1.39, 7.36, 35.93], [0.81, 1.15, 35.93], [2.28, 3.22, 35.93], [1.54, 2.18, 34.13], [3.74, 2.18, 34.13], [2.28, 0.11, 34.13], [-1.37, 7.35, 32.3], [0.62, 1.09, 32.3], [2.2, 3.08, 32.37], [1.5, 2.16, 30.5], [3.67, 2.45, 30.48], [2.46, 0.36, 30.93], [-1.51, 7.14, 28.45], [0.99, 0.87, 28.85], [1.97, 3.3, 28.62]], "relaxed_positions_A": [[4.8, 3.09, 7.22], [0.32, 7.02, 7.0], [0.9, 1.31, 7.0], [5.42, 1.06, 7.1], [7.55, 1.3, 7.3], [1.69, 5.52, 7.27], [5.0, 7.52, 7.29], [6.85, 3.38, 7.25], [3.66, 4.84, 7.17], [-1.68, 7.5, 7.44], [0.86, 4.15, 8.58], [3.6, 2.32, 8.74], [4.21, 0.16, 8.62], [6.55, 5.87, 8.87], [1.47, 2.08, 8.92], [4.42, 6.23, 8.86], [2.29, 6.6, 9.02], [-1.25, 4.02, 9.17], [-0.66, 1.9, 9.3], [2.13, 0.01, 9.27], [1.68, 5.04, 10.51], [5.02, 7.53, 10.56], [5.0, 0.76, 10.56], [3.89, 4.95, 10.58], [4.2, 2.84, 10.77], [-1.66, 6.98, 10.73], [6.28, 3.26, 10.83], [1.97, 2.92, 10.9], [-0.42, 5.16, 10.88], [7.11, 1.17, 10.99], [-0.69, 8.17, 12.19], [1.97, 6.18, 12.26], [4.2, 6.35, 12.28], [-0.43, 2.22, 12.45], [-1.47, 4.14, 12.52], [4.4, 0.0, 12.52], [6.29, 6.06, 12.58], [1.66, 1.93, 12.76], [3.89, 2.11, 12.78], [6.55, 0.11, 12.84], [-1.27, 7.11, 14.07], [6.29, 3.13, 14.15], [3.89, 5.39, 14.15], [-0.43, 5.05, 14.21], [1.66, 5.46, 14.31], [7.52, 1.31, 14.31], [1.97, 3.35, 14.41], [0.85, 7.53, 14.47], [0.85, 0.76, 14.48], [4.2, 3.25, 14.55], [3.78, 8.29, 15.78], [-2.24, 6.44, 15.85], [7.13, 4.28, 15.87], [3.62, 1.74, 16.04], [4.4, 6.22, 16.11], [1.47, 2.07, 16.11], [-0.69, 2.41, 16.17], [1.66, 8.15, 16.35], [2.24, 5.99, 16.37], [5.01, 4.15, 16.43], [7.52, 0.9, 17.66], [2.08, 3.39, 17.74], [-0.85, 4.9, 17.74], [0.96, 0.79, 17.8], [-1.66, 6.97, 17.9], [4.2, 2.83, 17.9], [0.43, 7.38, 18.0], [4.9, 7.04, 18.06], [5.43, 1.02, 18.06], [1.27, 5.32, 18.14], [5.17, 4.03, 19.37], [7.83, 2.04, 19.44], [1.27, 2.21, 19.45], [2.5, 6.37, 19.63], [4.4, 0.0, 19.7], [-1.47, 4.14, 19.7], [3.36, 1.92, 19.76], [4.59, 6.08, 19.94], [-1.97, 6.25, 19.95], [0.69, 4.26, 20.02], [4.59, 2.97, 21.25], [0.43, 7.27, 21.33], [0.96, 1.24, 21.33], [5.43, 0.9, 21.39], [7.52, 1.31, 21.49], [1.66, 5.46, 21.49], [4.9, 7.49, 21.59], [6.71, 3.39, 21.65], [3.78, 4.9, 21.65], [-1.66, 7.39, 21.73], [0.86, 4.15, 22.95], [3.6, 2.3, 23.0], [4.19, 0.13, 23.03], [6.56, 5.87, 23.21], [1.46, 2.08, 23.26], [4.4, 6.21, 23.3], [2.24, 6.55, 23.36], [-1.25, 4.01, 23.5], [8.1, 1.84, 23.53], [2.07, 0.01, 23.6], [1.69, 5.07, 24.87], [5.03, 7.51, 24.92], [4.93, 0.76, 24.9], [3.88, 4.96, 25.03], [4.19, 2.85, 25.02], [-1.66, 6.96, 25.05], [6.3, 3.23, 25.14], [1.93, 2.91, 25.19], [-0.4, 5.15, 25.22], [7.08, 1.14, 25.25], [-0.75, 8.16, 26.59], [1.94, 6.12, 26.77], [4.22, 6.37, 26.75], [-0.51, 2.09, 26.87], [-1.39, 4.08, 26.82], [4.35, 0.02, 26.95], [6.35, 6.0, 26.88], [1.6, 1.94, 27.03], [3.86, 2.19, 27.04], [6.46, 0.12, 27.02], [4.47, 3.21, 46.51], [3.72, 5.25, 46.77], [5.24, 7.4, 46.78], [4.47, 6.32, 45.12], [-2.13, 6.3, 44.94], [5.2, 4.24, 44.94], [4.47, 3.22, 43.07], [3.75, 5.3, 43.14], [5.22, 7.38, 43.14], [4.47, 6.32, 41.35], [-2.12, 6.32, 41.35], [5.21, 4.25, 41.35], [4.47, 3.22, 39.55], [3.74, 5.29, 39.55], [5.21, 7.36, 39.55], [4.47, 6.32, 37.75], [-2.12, 6.32, 37.75], [5.21, 4.25, 37.75], [4.47, 3.22, 35.95], [3.74, 5.29, 35.95], [5.21, 7.36, 35.95], [4.47, 6.32, 34.15], [-2.12, 6.32, 34.15], [5.21, 4.25, 34.15], [4.45, 3.23, 32.35], [3.63, 5.2, 32.33], [5.23, 7.14, 32.32], [4.56, 6.36, 30.48], [-1.93, 6.43, 30.37], [5.31, 4.37, 30.59], [4.41, 3.17, 28.8], [3.8, 5.13, 28.5], [5.1, 7.34, 28.7], [7.4, 1.14, 46.51], [6.65, 3.18, 46.77], [-0.62, 5.33, 46.78], [-1.39, 4.24, 45.12], [0.8, 4.23, 44.94], [-0.66, 2.17, 44.94], [7.4, 1.15, 43.07], [6.68, 3.23, 43.14], [-0.64, 5.3, 43.14], [-1.39, 4.25, 41.35], [0.81, 4.25, 41.35], [-0.65, 2.18, 41.35], [7.4, 1.14, 39.55], [6.67, 3.22, 39.55], [-0.65, 5.28, 39.55], [-1.39, 4.25, 37.75], [0.81, 4.25, 37.75], [-0.65, 2.18, 37.75], [7.4, 1.14, 35.95], [6.67, 3.22, 35.95], [-0.65, 5.28, 35.95], [-1.39, 4.25, 34.15], [0.81, 4.25, 34.15], [-0.65, 2.18, 34.15], [7.36, 1.14, 32.38], [6.63, 3.09, 32.31], [-0.81, 5.2, 32.32], [-1.36, 4.28, 30.48], [0.87, 4.4, 30.61], [-0.64, 2.34, 30.31], [7.34, 1.08, 28.75], [6.43, 3.25, 28.5], [-0.5, 5.08, 28.52], [1.54, 5.28, 46.51], [0.79, 7.32, 46.77], [5.24, 1.18, 46.78], [4.47, 0.1, 45.12], [6.66, 0.09, 44.94], [2.27, 6.31, 44.94], [1.54, 5.29, 43.07], [0.82, 7.37, 43.14], [5.22, 1.16, 43.14], [4.47, 0.11, 41.35], [6.67, 0.11, 41.35], [2.28, 6.32, 41.35], [1.54, 5.29, 39.55], [0.81, 7.36, 39.55], [5.21, 1.14, 39.55], [4.47, 0.11, 37.75], [6.67, 0.11, 37.75], [2.28, 6.32, 37.75], [1.54, 5.29, 35.95], [0.81, 7.36, 35.95], [5.21, 1.14, 35.95], [4.47, 0.11, 34.15], [6.67, 0.11, 34.15], [2.28, 6.32, 34.15], [1.54, 5.22, 32.4], [0.82, 7.16, 32.37], [5.08, 1.09, 32.32], [4.44, 0.07, 30.56], [6.85, 0.16, 30.64], [2.43, 6.42, 30.37], [1.59, 5.35, 28.8], [0.6, 7.38, 28.81], [5.24, 1.11, 29.0], [-1.39, 7.35, 46.51], [0.79, 1.11, 46.77], [2.31, 3.25, 46.78], [1.54, 2.17, 45.12], [3.73, 2.16, 44.94], [2.27, 0.1, 44.94], [-1.39, 7.36, 43.07], [0.82, 1.15, 43.14], [2.29, 3.23, 43.14], [1.54, 2.18, 41.35], [3.74, 2.18, 41.35], [2.28, 0.11, 41.35], [-1.39, 7.36, 39.55], [0.81, 1.14, 39.55], [2.28, 3.21, 39.55], [1.54, 2.18, 37.75], [3.74, 2.18, 37.75], [2.28, 0.11, 37.75], [-1.39, 7.36, 35.95], [0.81, 1.14, 35.95], [2.28, 3.21, 35.95], [1.54, 2.18, 34.15], [3.74, 2.18, 34.15], [2.28, 0.11, 34.15], [-1.37, 7.35, 32.32], [0.62, 1.09, 32.3], [2.2, 3.08, 32.38], [1.49, 2.16, 30.52], [3.66, 2.44, 30.49], [2.45, 0.34, 30.91], [-1.52, 7.13, 28.46], [0.97, 0.86, 28.85], [1.96, 3.29, 28.62]], "largest_force_eV_per_A": 0.009}, "run_times": ["structure search with the learned potential PET-MAD and D3 (252 atoms): 1,437 s on 16 vCPUs (AMD EPYC).", "r²SCAN+rVV10 potentials and edges of a bulk crystal in our DFT code, 2 runs (3 to 40 atoms): 3 to 42 s each on 16 vCPUs (AMD EPYC, Intel Xeon).", "HSE06 band edges of a bulk crystal in our DFT code (40 atoms): 15 s on 60 vCPUs (AMD EPYC).", "HSE06 band edges of a bulk crystal in our DFT code (3 atoms): 7 s on 16 vCPUs (Intel Xeon).", "r²SCAN+rVV10 relaxation of a slab in our DFT code, 5 runs (120 to 252 atoms): 75 to 699 s each on 16 vCPUs (AMD EPYC, Intel Xeon).", "r²SCAN+rVV10 single point of a slab in our DFT code, 2 runs (252 atoms): 219 to 368 s each on 60 vCPUs (Intel Xeon).", "r²SCAN+rVV10 single point of a slab in our DFT code, 3 runs (120 to 132 atoms): 100 to 336 s each on 16 vCPUs (AMD EPYC)."]}